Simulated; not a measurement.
{"property": "how strain changes a point defect's energies", "host": "α-quartz", "formula": "SiO2", "defect": "P on a site of Si paired with a vacancy of Si", "symbol": "P_Si–v_Si", "method": "Plane-wave PAW DFT, in a supercell of 144 sites with one k-point away from Γ, Gaussian smearing of 0.01 eV and no symmetry, at 0 K and without vibrations, dispersion or spin–orbit coupling. Each charge starts from its own lowest site, structure and spin, which a search of many sites, rebonded shapes and random moves had found in r²SCAN and HSE06, without strain and with an older build. HSE06 relaxed the atoms to 0.005 eV/Å without strain, and to 0.01 at each strain of the series. DD-r²SCAN and r²SCAN each moved the atoms again, without strain. Each method has its own lattice and elastic constants, and its cutoff's middle is 510 eV in HSE06, 570 eV in DD-r²SCAN and 570 eV in r²SCAN. DD-r²SCAN is a dielectric-dependent global hybrid on r²SCAN, whose 41.7% of exact exchange is the inverse of r²SCAN's optical permittivity. G₀W₀ gives only the slope of the host's gap, on r²SCAN's orbitals and lattice and among 4×4×2 k-points, and warned that its gap or screening isn't converged. Each relaxed cell was searched for lower electronic states, with an open shell's net spin held. A strained one starts from the unstrained structure and magnetic order, so another form may come lower under strain. Dipoles come from the stress less the perfect supercell's, averaged over the defect's own symmetry. Charged formation energies have Kumagai and Oba's correction, with r²SCAN's static permittivity and its slope in the strain. Their dipoles take the band edge's own slope, in place of the program's estimated offset.", "known_error": "Against measurements, and as a share of their mean size, HSE06 missed the volumes of 12 dopants in Si, Ge, GaAs and diamond by 20% on average, the pressure shifts of 16 levels in Si, Ge, GaAs and InP by 19%, and the traceless dipoles of 6 defects in Si and diamond by 26%, with every clear sign right. Most of those levels' shifts are largely the band's own. No other host was checked, and so no oxide or nitride.", "definitions": "Strain and stress are positive in tension. The conventional cell's a lies along x and its b in the plane of x and y, and tensors are listed as xx, yy, zz, yz, xz and xy. The elastic dipole is minus the formation energy's slope in the strain, with the atoms' chemical potentials fixed. The relaxation volume is that energy's slope in the pressure, where 1 Å³ is 6.24 meV/GPa. It's the crystal's change of volume at a fixed number of sites. An atom's listed neighbours are only its nearest, and may leave out bonds that are over about a tenth longer. So these volumes and the series leave out the new site that a vacancy's atom may take elsewhere, which its formation volume and enthalpy would include. A charged defect's values depend on where its electrons go, and have the Fermi level tied to the valence band's top unless they name the conduction band. Where a strain splits either edge, dipoles and slopes take its mean, while the series takes the highest valence state and the lowest conduction one. Under biaxial strain the crystal is a film on the named plane with a free face, and under uniaxial stress a bar along the named direction with free sides, both by linear elasticity. Slopes are for the printed orientation under each equivalent plane or direction. The series takes at each sign the one that lowers the energy most, as if the defect could turn. Each charge is oriented and turned by itself, so the difference of two charges' printed slopes needn't be a level's. The values hold only for the printed form and its copies under the host's symmetry. Any form on an unlike site or along an unlike bond wasn't strained, though it can lie close in energy and have slopes of the other sign.", "notes": ["In this host relaxation volumes, and the slopes that follow from them, can depend on the supercell's size. In r²SCAN a larger supercell changed 5 of 14 tested states' relaxation volumes in this host by 12 to 26%.", "A charged state's volume from the pressure series' energies is rough in this host. A level that involves a strongly relaxed state can depend on the cell. ", "At the charge +1: In the search its energy depended noticeably on the supercell's size.", "By the search it can also take the charge -3 and -1, at which it wasn't strained.", "All the methods share a supercell and k-point that needn't have the host's symmetry. Where an unpaired electron has nearly equal orbitals to choose from, that can pick one or turn the dipole.", "In HSE06 even the far atoms around the charge +1 moved by a mean 0.19 Å, so its dipole probably depends on the supercell.", "The series has no value for the charge +1 at a biaxial strain of +2%, since the whole supercell distorted, so the strained host may not be stable around it.", "In HSE06 even the far atoms around the charge 0 moved by a mean 0.18 Å, so its dipole probably depends on the supercell.", "The series has no value for the charge 0 at a biaxial strain of +2%, since the whole supercell distorted, so the strained host may not be stable around it."], "host_crystal": {"space_group": "P3_221", "a_b_c_Å": {"HSE06": [4.982, 4.982, 5.467], "DD-r²SCAN": [4.904, 4.904, 5.392], "r²SCAN": [4.919, 4.919, 5.416]}, "volume_per_atom_Å3": {"HSE06": 13.06, "DD-r²SCAN": 12.48, "r²SCAN": 12.61}, "bulk_modulus_GPa": {"HSE06": 32, "DD-r²SCAN": 36, "r²SCAN": 38}, "elastic_constants_in_HSE06_GPa": {"C11": 87, "C12": -3, "C13": 7, "C14": 20, "C24": -20, "C33": 94, "C44": 55, "C56": 20, "C66": 45}, "band_gap_eV": {"HSE06": 7.7, "DD-r²SCAN": 10.63, "r²SCAN": 6.61}, "gap_under_pressure_meV_per_GPa": {"HSE06": 105.0, "DD-r²SCAN": 129.0, "r²SCAN": 93.1, "G₀W₀": 77.2}, "dipole_to_add_per_unit_charge_for_the_conduction_band_in_HSE06_eV": [3.5, 3.5, 3.0, 0.0, 0.0, 0.0]}, "states": [{"charge": 1, "net_spin_μB": 2, "structure_in_HSE06": {"point_group_within_0.04_Å": "1", "in_words": "One P has 4 O at 1.45 to 1.57 Å, and lies 0.17 Å from a site of Si, which in the perfect crystal has 4 neighbours at a mean 1.61 Å. One O lies between the sites, with 2 Si at 1.65 to 1.67 Å. One O lies between the sites, with 2 Si at 1.57 to 1.63 Å. A site of O, which in the perfect crystal has 2 neighbours at a mean 1.61 Å, is empty, with 1 Si at 1.14 Å and 1 Si at 2.29 Å from its middle. A site of O, which in the perfect crystal has 2 neighbours at a mean 1.61 Å, is empty, with 1 Si at 1.81 Å from its middle. A site of O, which in the perfect crystal has 2 neighbours at a mean 1.61 Å, is empty, with 1 Si at 1.59 Å from its middle. In all, the count of empty sites is 8, and that of guests and atoms off their own sites 9. The host's other largest moves are Si by 0.70 Å, Si by 0.68 Å, Si by 0.66 Å and O by 0.65 Å. The largest moments, in μB, are 1.00 on O and 0.96 on O.", "nearest_atoms_Å": ["O 1.89 0.67 1.91", "O -0.43 -2.74 -2.55", "O -3.34 1.25 -3.60", "O -0.65 1.48 -0.90", "O -1.17 0.70 -1.62", "O -1.19 -5.30 -2.82", "Si -2.99 2.73 -3.20", "P -3.11 -0.19 1.67", "O 0.80 -1.00 -0.36", "Si -0.73 -3.97 -3.63", "Si 2.75 1.62 2.95", "Si 1.71 -0.74 1.03", "O -1.76 -0.40 1.18", "O -3.76 -1.47 2.30", "O -4.13 0.25 0.56", "O -3.24 0.94 2.76", "Si 0.83 -2.04 -1.68", "Si -3.32 -0.27 -4.20", "O 4.93 -1.34 4.52"]}, "Bader_charges_and_volumes_in_HSE06": "P +3.89 e and 2.9 Å³; O -1.66 e and 19.9 Å³; O -1.67 e and 17.2 Å³; the perfect host's O -1.68 e and 18.2 Å³; the perfect host's Si +3.35 e and 2.7 Å³", "elastic_dipole_eV": {"HSE06": [-4.7, 0.0, -18.5, -8.4, -11.1, -11.7], "DD-r²SCAN": [-4.6, 6.2, -14.7, -7.8, -11.9, -11.7], "r²SCAN": [-4.4, 7.7, -13.0, -8.1, -11.7, -10.8]}, "relaxation_volume_Å3": {"HSE06": -35.1, "DD-r²SCAN": -16.0, "r²SCAN": -9.9}, "relaxation_volume_with_the_Fermi_level_at_the_conduction_band_Å3": {"HSE06": -18.2, "DD-r²SCAN": 4.7, "r²SCAN": 5.0}, "slopes_of_the_formation_energy": {"meV_per_%_of_biaxial_strain": {"(0 0 1)": {"HSE06": 19, "DD-r²SCAN": -40, "r²SCAN": -63}}, "meV_per_%_of_strain_under_uniaxial_stress": {"[1 0 0]": {"HSE06": 2, "DD-r²SCAN": 13, "r²SCAN": 15}, "[1 1 0]": {"HSE06": 82, "DD-r²SCAN": 41, "r²SCAN": 26}, "[0 1 0]": {"HSE06": -57, "DD-r²SCAN": -105, "r²SCAN": -120}}}}, {"charge": 0, "net_spin_μB": 1, "structure_in_HSE06": {"point_group_within_0.04_Å": "1", "in_words": "One P has 4 O at 1.45 to 1.57 Å, and lies 0.15 Å from a site of Si, which in the perfect crystal has 4 neighbours at a mean 1.61 Å. One O lies between the sites, with 2 Si at 1.66 to 1.69 Å. One O has 1 O at 1.32 Å, and lies 0.67 Å from a site of O, which in the perfect crystal has 2 neighbours at a mean 1.61 Å. A site of O, which in the perfect crystal has 2 neighbours at a mean 1.61 Å, is empty, with 1 Si at 1.12 Å and 1 Si at 2.33 Å from its middle. A site of O, which in the perfect crystal has 2 neighbours at a mean 1.61 Å, is empty, with 1 Si at 1.57 Å from its middle. A site of Si, which in the perfect crystal has 4 neighbours at a mean 1.61 Å, is empty, with 2 O at 1.75 to 1.78 Å and 1 O at 1.97 Å from its middle. In all, the count of empty sites is 4, and that of guests and atoms off their own sites 5. The host's other largest moves are Si by 0.72 Å, O by 0.70 Å, O by 0.68 Å and Si by 0.64 Å. The largest moments, in μB, are 0.70 on O and 0.26 on O.", "nearest_atoms_Å": ["O 1.92 0.44 1.69", "O -0.57 1.35 -0.89", "O -1.25 0.66 -1.79", "P -3.12 -0.49 1.49", "O 0.82 -1.24 -0.64", "Si 2.78 1.38 2.75", "Si 1.72 -0.96 0.76", "O -1.77 -0.80 1.05", "Si 0.83 -2.33 -1.91", "O -3.87 -1.71 2.12", "O -4.09 -0.03 0.34", "O -3.21 0.66 2.55", "O -0.42 -3.06 -2.76", "Si -0.71 -4.29 -3.85", "O -1.17 -5.63 -3.05"]}, "Bader_charges_and_volumes_in_HSE06": "P +3.89 e and 2.9 Å³; O -1.66 e and 20.2 Å³; O -0.15 e and 15.8 Å³", "elastic_dipole_eV": {"HSE06": [-0.1, -0.9, -12.8, -9.8, -9.8, -10.6], "DD-r²SCAN": [-1.4, 3.7, -11.3, -10.2, -10.8, -11.0], "r²SCAN": [-1.6, 4.9, -10.5, -10.4, -10.4, -10.4]}, "relaxation_volume_Å3": {"HSE06": -20.3, "DD-r²SCAN": -10.5, "r²SCAN": -7.1}, "slopes_of_the_formation_energy": {"meV_per_%_of_biaxial_strain": {"(0 0 1)": {"HSE06": -9, "DD-r²SCAN": -41, "r²SCAN": -57}}, "meV_per_%_of_strain_under_uniaxial_stress": {"[1 0 0]": {"HSE06": -45, "DD-r²SCAN": -31, "r²SCAN": -23}, "[1 1 0]": {"HSE06": 80, "DD-r²SCAN": 59, "r²SCAN": 49}, "[0 1 0]": {"HSE06": -48, "DD-r²SCAN": -81, "r²SCAN": -97}}}}], "levels": [{"transition": "(+1/0)", "above_the_valence_band_eV": {"HSE06": 2.58, "DD-r²SCAN": 4.33, "r²SCAN": 1.76}, "growth_of_its_distance_from_the_valence_band_meV_per_GPa": {"HSE06": 92, "DD-r²SCAN": 34, "r²SCAN": 17}, "growth_of_its_distance_from_the_conduction_band_meV_per_GPa": {"HSE06": 13, "DD-r²SCAN": 95, "r²SCAN": 76}}], "agreement_of_the_methods": "Each of the defect's volumes and slopes has 3 methods. Of the 13 that aren't close to zero, they differ on the sign of 2 (the volume of the charge +1 at the conduction band and the biaxial slope for the charge +1 on (0 0 1)), and their range is a median 72% of the largest size. They agree on the order of the charges' volumes.", "series_in_HSE06": {"hydrostatic_pressure": {"volume_change_%": [-1.5, 0.0, 1.5], "pressure_GPa": [0.52, 0.0, -0.45], "band_gap_eV": [7.754, 7.702, 7.649], "charge_+1": {"change_in_formation_energy_meV": [-84, 0, 124], "the_same_at_the_conduction_band_meV": [-33, 0, 71], "mean_distance_from_P_to_its_4_nearest_O_Å": [1.54, 1.54, 1.54]}, "charge_0": {"change_in_formation_energy_meV": [-54, 0, 69], "mean_distance_from_P_to_its_4_nearest_O_Å": [1.54, 1.54, 1.54], "mean_distance_from_an_empty_site_of_Si_to_its_neighbours_less_any_that_has_left_its_site_Å": [1.813, 1.836, 1.847]}, "(+1/0)_above_the_valence_band_eV": [2.607, 2.577, 2.521]}, "biaxial_strain_on_(0 0 1)": {"strain_%": [-2.0, -1.0, 0.0, 1.0, 2.0], "stress_GPa": [-1.82, -0.88, 0.0, 0.78, 1.53], "volume_change_per_unit_strain": 1.85, "band_gap_eV": [7.834, 7.768, 7.702, 7.633, 7.55], "rise_of_the_valence_top_beyond_its_mean_slope_meV": [-1, -1, 0, 4, 21], "charge_+1": {"change_in_formation_energy_meV": [29, 5, 0, 43, null], "the_same_at_the_conduction_band_meV": [161, 70, 0, -26, null], "mean_distance_from_P_to_its_4_nearest_O_Å": [1.54, 1.54, 1.54, 1.54, null]}, "charge_0": {"change_in_formation_energy_meV": [43, 17, 0, 1, null], "mean_distance_from_P_to_its_4_nearest_O_Å": [1.541, 1.54, 1.54, 1.54, null], "mean_distance_from_an_empty_site_of_Si_to_its_neighbours_less_any_that_has_left_its_site_Å": [1.788, 1.81, 1.836, 1.836, null]}, "(+1/0)_above_the_valence_band_eV": [2.591, 2.589, 2.577, 2.535, null]}, "uniaxial_stress_along_[1 0 0]_unless_another_is_named": {"strain_%": [-1.0, 0.0, 1.0], "stress_GPa": [-0.8, 0.0, 0.8], "volume_change_per_unit_strain": 0.89, "band_gap_eV": [7.733, 7.702, 7.657], "rise_of_the_valence_top_beyond_its_mean_slope_meV": [0, 0, 13], "charge_+1": {"direction": ["[1 1 0]", null, "[0 1 0]"], "change_in_formation_energy_meV": [-67, 0, -33], "the_same_at_the_conduction_band_meV": [-36, 0, -79], "mean_distance_from_P_to_its_4_nearest_O_Å": [1.54, 1.54, 1.54]}, "charge_0": {"direction": ["[1 1 0]", null, "[0 1 0]"], "change_in_formation_energy_meV": [-71, 0, -36], "mean_distance_from_P_to_its_4_nearest_O_Å": [1.54, 1.54, 1.54], "mean_distance_from_an_empty_site_of_Si_to_its_neighbours_less_any_that_has_left_its_site_Å": [1.823, 1.836, 1.845]}, "(+1/0)_above_the_valence_band_eV": [2.574, 2.577, 2.574]}}, "run_times": ["HSE06 relaxation and search for lower states of the perfect supercell, in the DFT code (144 atoms): 24 s on one H200.", "HSE06 relaxation and search for lower states, in the DFT code, 2 runs (143 atoms): 28 to 35 s each on one H100.", "HSE06 relaxations and searches for lower states under strain of the perfect supercell, in the DFT code, 2 runs (144 atoms): 36 to 37 s each on one H100.", "HSE06 relaxations and searches for lower states under strain of the perfect supercell, in the DFT code, 2 runs (144 atoms): 38 to 68 s each on one H200.", "HSE06 relaxations and searches for lower states under strain, in the DFT code, 2 runs (143 atoms): 152 to 193 s each on one H100.", "DD-r²SCAN relaxation and search for lower states of the perfect supercell, in the DFT code (144 atoms): 47 s on one H200.", "DD-r²SCAN relaxation and search for lower states, in the DFT code, 2 runs (143 atoms): 45 to 54 s each on one H100.", "r²SCAN relaxation and search for lower states of the perfect supercell, in the DFT code (144 atoms): 97 s on 8 vCPUs (AMD EPYC).", "r²SCAN relaxation and search for lower states, in the DFT code, 2 runs (143 atoms): 210 to 260 s each on 8 vCPUs (AMD EPYC 9755)."]}